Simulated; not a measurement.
{"formula": "Fr2Ag2HfSe4", "space_group": "C222", "property": "orbital make-up of the electronic states", "method": {"name": "r²SCAN+rVV10, with Löwdin's projections of the states", "program": "our DFT code", "known_error": "In our tests on 61 crystals, our DFT code and VASP agreed within 0.05 eV on a centre and 1 point on a share nine times in ten, but another choice of orbitals often changes a share by 10 to 60% of itself, and typically moves a centre by 0.1 eV, or by 0.3 for an early metal's d and 0.7 for a metal's p."}, "notes": ["Our DFT code projects the states on free atoms' orbitals, made orthogonal by Löwdin's method, and our own script averages over energy, so counts and shares are approximate.", "A shell's centre is the mean energy of the middle 80% of its filled states, over all its element's atoms, and its marks are the means around their 10% and 90% points. Its count includes its share of the bonds, so a formally empty shell has one too.", "Energies are from the valence-band top, and states are counted down to −12 eV, or −17 for Hf 5d and Se 4p. A shell may have gaps between its marks, so its centre is a mean and needn't be a level. Weight in a distant band can pull a mark far out, and the centre too.", "The shares of the highest filled and the lowest empty state are means over any states that are degenerate with them. Those within 0.3 eV can differ, since a flatter band nearby can outweigh that state.", "These states are calculated without spin–orbit coupling, which would split Hf 5d and Se 4p.", "The remaining notes are on the crystal's structure and ground state.", "Nearly all the compounds of Fr from which the hull is built are copies of like elements' compounds, so a missing competing phase is likelier than usual.", "r²SCAN+rVV10 puts Cu's and Ag's filled d levels too high, so such a compound's gap is typically 0.6 to 1.1 eV too narrow, and can close."], "caution": "Some of these results are doubtful; see the notes after them.", "structure": {"cell": {"a": 6.302, "b": 14.491, "c": 6.292}, "sites": [["Fr", "4k", 0.25, 0.25, 0.2705], ["Ag", "2a", 0, 0, 0], ["Ag", "2c", 0.5, 0, 0.5], ["Hf", "2b", 0, 0.5, 0], ["Se", "8l", 0.2306, 0.3976, 0.7712]], "relaxed_in": "r²SCAN+rVV10", "starting_structure": "a guess, made by putting other elements into another crystal's structure, with its cell estimated from like compounds, by learned potentials and a fit to DFT's volumes"}, "values": {"filled_shells": {"Ag 4d": {"electrons_per_atom": 9.8, "centre_eV": -3.41, "lower_mark_eV": -4.2, "upper_mark_eV": -1.5}, "Hf 5d": {"electrons_per_atom": 2.9, "centre_eV": null, "lower_mark_eV": null, "upper_mark_eV": -1.1}, "Se 4p": {"electrons_per_atom": 4.8, "centre_eV": -2.06, "lower_mark_eV": -4.1, "upper_mark_eV": -0.4}}, "shares_within_0.3_eV_of_the_valence_band_top_percent": {"Se 4p": 77, "Ag 4d": 18, "Hf 5d": 1, "the rest": 4}, "shares_within_0.3_eV_of_the_conduction_band_bottom_percent": {"Hf 5d": 14, "Se 4p": 8, "Ag 4d": 1, "the rest": 77}, "shares_of_the_highest_filled_state_percent": {"Se 4p": 75, "Ag 4d": 22, "the rest": 2}, "shares_of_the_lowest_empty_state_percent": {"Se 4p": 6, "Hf 5d": 1, "the rest": 93}}, "ground_state": {"method": "r²SCAN+rVV10", "program": "our DFT code", "energy_above_hull_meV_per_atom": 0, "magnetic_order": "none"}, "notes_on_the_results": {"notes": ["Part of Hf 5d lies far down, among the s bands, which pull its lower mark down to −9.0 eV, and can pull its centre too, which comes out at −2.52 eV, so neither is given as a value.", "The rest of the states lies in shells that aren't named, such as most elements' outer s, or in no orbital, as between the atoms. At the conduction-band bottom it is so large that the named shells are a poor description. Most metals' empty p shells aren't projected on, so their neighbours' counts and shares take in part of that weight."]}, "run_times": {"this_property": ["Our DFT code, r²SCAN+rVV10 single point with density of states (9 atoms, 100 k-points, 900-point k-mesh for the density of states): 91 s on 16 vCPUs (Intel Xeon)."]}}